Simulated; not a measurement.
{"formula": "Pb3Gd8O8", "space_group": "C2/m", "property": "magnetic ground state among collinear orders", "method": {"name": "r²SCAN", "program": "dft", "known_error": "On compounds whose moments are Gd's in our tests, it told rightly whether a magnet has a net moment or is an antiferromagnet in 74 of 88, and gave a net moment to 14 of the 68 antiferromagnets. Its competing phases and elements may have used any of our builds. Put on one zero, their energies agreed within 0.13 meV per atom in nine of ten, but about one magnetic run in fifty ended in another state."}, "notes": ["The moments are spins alone, and a site's is that within a sphere whose radius is about 0.4 of its atom's shortest bond.", "A label such as Gd1 counts that element's sites, in the structure's order.", "The values with spin–orbit coupling rest on a further run, with no atom moved and the spins started along c. All the others leave it out.", "Without a U, r²SCAN can turn an insulating oxide or halide with moments into a metal.", "r²SCAN can choose the wrong magnetic order in a metal."], "caution": "Some of these results are doubtful; see the notes after them.", "structure": {"cell": {"a": 14.094, "b": 3.835, "c": 15.046, "beta": 111.13}, "sites": [["Pb", "2a", 0, 0, 0], ["Pb", "4i", 0.1628, 0, 0.251], ["Gd", "4i", 0.1202, 0, 0.6468], ["Gd", "4i", 0.2802, 0, 0.9137], ["Gd", "4i", 0.3556, 0, 0.5747], ["Gd", "4i", 0.4478, 0, 0.1799], ["O", "4i", 0.1212, 0, 0.7934], ["O", "4i", 0.168, 0, 0.5118], ["O", "4i", 0.2948, 0, 0.0679], ["O", "4i", 0.471, 0, 0.3673]], "relaxed_in": "r²SCAN", "starting_structure": "a guess, made by putting other elements into another crystal's structure, and relaxing or resizing it with learned potentials"}, "values": {"magnetic_order": "antiferromagnetic", "kind_of_order_is_decided_in_this_method": false, "net_moment_μB_per_formula_unit": 0.0, "site_moments_μB": {"Gd1": [6.82, -6.82], "Gd2": [6.84, -6.84], "Gd3": [6.85, -6.85], "Gd4": [6.83, -6.83]}, "with_spin_orbit": {"sizes_of_spin_moments_μB": {"Gd": 6.81}}, "without_it_on_the_same_k_points": {"sizes_of_spin_moments_μB": {"Gd": 6.84}}, "list_of_orders": [{"order": "the ground state's order (spins opposed in half of the Gd2–Gd4 pairs at 3.57 Å, half of the Gd2–Gd2 pairs at 3.57 Å, all of the Gd3–Gd4 pairs at 3.73 Å and all of the Gd1–Gd1 pairs at 4.49 Å)", "energy_meV_per_magnetic_atom": -8.7}, {"order": "spins opposed in half of the Gd2–Gd4 pairs at 3.57 Å, half of the Gd2–Gd2 pairs at 3.57 Å, all of the Gd3–Gd4 pairs at 3.73 Å and none of the Gd1–Gd1 pairs at 4.49 Å", "energy_meV_per_magnetic_atom": -7.8}, {"order": "spins opposed in all of the Gd2–Gd4 pairs at 3.57 Å, all of the Gd2–Gd2 pairs at 3.57 Å, none of the Gd3–Gd4 pairs at 3.73 Å and all of the Gd1–Gd1 pairs at 4.49 Å", "energy_meV_per_magnetic_atom": -7.0}, {"order": "parallel spins", "energy_meV_per_magnetic_atom": 0}]}, "ground_state": {"method": "r²SCAN", "program": "dft", "energy_above_hull_meV_per_atom": 0}, "notes_on_the_results": {"notes": ["By their coarse meshes of k-points, the list's energies can be several meV off.", "The magnetic order is undecided, since the lowest states are too close to rank with confidence. One of them has a net moment of 14.1 μB per formula unit, and the values are for another. Spins are opposed in half of the Gd2–Gd4 pairs at 3.57 Å and in half of the Gd2–Gd2 pairs at 3.57 Å.", "This is the lowest state found from 47 collinear starts. The list's distances and energies, per Gd, are from rougher runs with fewer k-points, on the structure relaxed from parallel spins. With the full k-points, and relaxed only where that promised a gain, this state lies 8.7 meV per Gd below parallel spins. Relaxing this order promised next to no gain, so its structure is the one to which the parallel start relaxed. The list leaves out further states, from −6.8 up."]}}